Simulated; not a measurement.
{"material": "P6₃/mmc Ti₂AlN(0001) on I4/mmm Bi₂O₂Se(103)", "family": "metals on semiconductors and insulators", "design": {"substrate": "Bi2O2Se", "film": "Ti2AlN", "fit": 1}, "method": "One abrupt interface between two stoichiometric slabs in vacuum, at 0 K, with the film strained to the substrate. Indices are on the axes of each space group's standard setting. Each crystal was relaxed beforehand in r²SCAN+rVV10 in VASP. The learned potential PET-MAD ranked its faces and endings, and with D3 chose the arrangement, and but for magnetic metals and some other magnets set the film's thinning and inner displacements and each slab's far face, which DFT holds as they are. r²SCAN+rVV10 in our DFT code (PAW, 480 eV, dipole correction) relaxed up to 6 Å on each side of the interface, and the same atoms of each slab alone, for up to three pairs of endings. The values are those of the pair with the highest work of separation less the cost of its two cuts, which is the potential's less what the bare slabs gain in DFT. Band edges are those of the unstrained bulk crystals in HSE06, plus any spin–orbit shift, lined up by the atoms' potentials in each slab's middle, and followed to the interface along any field there. The spin–orbit shifts of Bi₂O₂Se are HSE06's own, on that build. They're how far the whole zone's edges move, against the mean potential, when the coupling is turned on.", "check_against_measurements": {"summary": "The barriers were compared with published measurements on 249 pairs, whatever face was measured and with a pair's two barriers related by its measured gap, and were 0.45 eV off for electrons and 0.53 for holes (root mean square), with the largest misses on wide gaps. Their differences between two substrates under one metal beat predicting none, though for electrons only narrowly without the gaps of over 5 eV, but those between two metals on one substrate didn't: they were 0.44 eV off against 0.38, though 70% of those measured at 0.2 eV or more had the right sign. The works were compared with those of 62 pairs, mostly from liquid drops on ceramics or glass and then raised by 28% (the median by which the solid metals' calculated surface energies exceed their liquids' measured surface tensions), and were 0.76 J/m² too high on average, most of all on nitrides, SiC and diamond, and their differences were worse than predicting none (1.04 against 0.54 J/m²). The dipole is unchecked. Where two metals' barriers were calculated to differ by 0.65 eV or more, the measured difference was typically a third of that, so a ranking of metals is the calculation's, and may not hold in real contacts. The 25 electron barriers that were calculated at 0.6 eV or less, with 1.5 eV or more for holes, were 0.5 eV too low on average. About a fifth of the library was added after this comparison: most of its magnets, ordered alloys and semimetals, every crystal of over 24 atoms, and those with Pr, Nd or a noble gas. Eleven electron barriers with those metals, seven of them Cr's, were then 0.77 eV off, or 0.43 without Cr on BN, which was 2.2 eV too low. Three more were stopped unfinished.", "properties": {"electron barrier": {"bar": "missed, with an error in a change of substrate of 0.63 eV, against a bar of 0.40 and 1.31 for predicting no change", "least_change_taken_as_resolved": "0.65 eV"}, "hole barrier": {"bar": "missed, with an error in a change of substrate of 0.80 eV, against a bar of 0.40 and 1.71 for predicting no change", "least_change_taken_as_resolved": "0.8 eV"}}, "failed": {"a barrier's change between two metals on one substrate": "an error of 0.44 eV, against a bar of 0.40 and 0.38 for predicting no change", "work of separation": "an error in a change of 1.04 J/m², against a bar of 0.45 and 0.54 for predicting no change"}}, "known_limit": "Against measurements of liquid metals on crystals with a gap, this method's works of separation did worse than predicting no change. They are those of ideal, clean faces, and can be many times the measured ones, above all on diamond, SiC and nitrides. Our DFT code often warns that a k-mesh, which is shifted off Γ, lacks the crystal's symmetry. For 107 bulk crystals with that warning, the HSE06 gaps were within 0.1 eV of VASP's. Its effect on the slabs is untested.", "warnings": ["Nothing tests how far the two crystals would react in time, or whether this interface could be grown. Other faces, endings or oxygen contents can give very different values."], "caution": "Some of these results are doubtful; see the notes after them.", "substrate": {"formula": "Bi2O2Se", "space_group": "I4/mmm", "lattice_lengths_A": [3.884, 3.884, 12.224], "face": "(103)", "cells_in_the_ending": 1, "outer_planes_before_relaxing": "O, BiSe at 0.6 Å, Bi at 0.9 Å, O at 1.4 Å", "on_the_relaxed_bare_face": "each element's outermost atom lies at a depth of 0.0 Å for O, 0.6 Å for Bi and 0.8 Å for Se", "hse06_gap_eV": 0.86, "r2scan_rvv10_gap_without_spin_orbit_coupling_eV": 0.85, "spin_orbit_coupling_included": true, "bare_ionisation_energy_eV": 5.48, "bare_electron_affinity_eV": 4.62}, "film": {"formula": "Ti2AlN", "space_group": "P6_3/mmc", "lattice_lengths_A": [2.975, 2.975, 13.605], "face": "(0001)", "cells_in_the_ending": 1, "outer_planes_before_relaxing": "Ti, N at 1.2 Å, Ti at 2.3 Å", "on_the_relaxed_bare_face": "each element's outermost atom lies at a depth of 0.0 Å for Ti, 1.2 Å for N and 4.6 Å for Al", "note": "The lattice lengths are the unstrained crystal's, and the bare levels the strained film's.", "bare_work_function_eV": 4.92}, "fit": "9 cells of Ti₂AlN(0001) on 2 of Bi₂O₂Se(103), with [4-510] along [010], in 65.6 Å² and 152 atoms; the film is strained by −0.5% and −4.4% in the plane and +1.5% along its normal", "values": {"electron_barrier_eV": null, "hole_barrier_eV": null, "work_of_separation_J_per_m2": 3.89, "shortest_distance_across_A": 1.95, "interface_dipole_eV": null}, "standard_errors": {"electron_barrier_eV": null, "hole_barrier_eV": null, "interface_dipole_eV": null}, "definitions": {"electron_barrier_eV": "The substrate's conduction edge less the Fermi level.", "hole_barrier_eV": "The Fermi level less the substrate's valence edge.", "work_of_separation_J_per_m2": "The energy to part the interface into two relaxed slabs, with the film still strained.", "shortest_distance_across_A": "The shortest distance between an atom of the substrate and one of the film.", "interface_dipole_eV": "How far joining raises the film's levels against the substrate's, from where a common vacuum level puts them.", "standard_errors": "Rough allowances for tied endings, a field in a slab, charge in r²SCAN's bands or a semimetal's gap on the k-mesh. They aren't statistical, and leave out the method's own error."}, "search": ["the learned potential PET-MAD, with D3's dispersion, relaxed 32 placings of 2 pairs of endings, and has a work of separation of 4.32 J/m² for this one", "Bi₂O₂Se ends, before relaxing and in one cell of its face, in O, BiSe at 0.6 Å, Bi at 0.9 Å, O at 1.4 Å", "Ti₂AlN ends, before relaxing and in one cell of its face, in Ti, N at 1.2 Å, Ti at 2.3 Å"], "other_endings": [], "bonding": "shortest distance across 1.95 Å (Ti–O, the film's atom first); contacts within 1.17 times their covalent radii and 0.7 Å of both atoms' shortest: Ti–O 9.1 per nm² at 1.95–2.06 Å, Ti–Se 9.1 per nm² at 2.46–2.77 Å, Ti–Bi 1.5 per nm² at 2.80 Å", "structure": {"cell_A": [[-7.769, 0.0, 0.0], [-1.942, -8.444, 0.0], [0.0, 0.0, 50.4]], "symbols": "O Bi Se Bi O O Bi Se Bi O O Bi Se Bi O O Bi Se Bi O O Bi Se Bi O O Bi Se Bi O O Bi Se Bi O O Bi Se Bi O O Bi Se Bi O O Bi Se Bi O O Bi Se Bi O O Bi Se Bi O O Bi Se Bi O O Bi Se Bi O O Bi Se Bi O O Bi Se Bi O Al Ti N Ti Al Ti N Ti Al Ti N Ti Al Ti N Ti Al Ti N Ti Al Ti N Ti Al Ti N Ti Al Ti N Ti Al Ti N Ti Al Ti N Ti Al Ti N Ti Al Ti N Ti Al Ti N Ti Al Ti N Ti Al Ti N Ti Al Ti N Ti Al Ti N Ti Al Ti N Ti", "substrate_atoms": 80, "positions_from_the_learned_potential_A": [[-3.91, -1.76, 7.67], [-3.91, -4.0, 8.2], [-5.84, -6.45, 8.47], [-5.91, -0.92, 8.5], [-5.85, -3.07, 9.01], [-3.89, -4.31, 10.4], [-3.89, -6.6, 10.8], [-3.86, -0.81, 11.03], [-5.84, -3.46, 11.35], [-5.83, -5.65, 11.82], [-3.88, -7.04, 13.18], [-5.83, -0.85, 13.72], [-3.88, -3.49, 13.88], [-5.83, -6.13, 14.05], [-5.83, -8.38, 14.59], [-5.83, -1.27, 15.99], [-5.83, -3.53, 16.53], [-3.88, -6.17, 16.69], [-3.88, -0.36, 16.86], [-3.88, -2.62, 17.4], [-5.83, -3.96, 18.8], [-5.83, -6.21, 19.34], [-5.83, -0.4, 19.51], [-3.88, -3.04, 19.67], [-3.88, -5.3, 20.21], [-5.83, -6.64, 21.62], [-3.88, -0.44, 22.15], [-5.83, -3.08, 22.32], [-3.88, -5.72, 22.49], [-3.88, -7.98, 23.02], [-3.88, -0.78, 24.45], [-3.99, -3.02, 24.95], [-5.78, -5.68, 25.11], [-3.82, -8.26, 25.2], [-5.87, -2.17, 25.7], [-3.68, -3.71, 27.16], [-4.6, -5.62, 27.64], [-5.47, -8.28, 29.32], [-6.2, -2.6, 28.95], [-4.55, -5.23, 30.15], [-7.8, -1.76, 7.67], [-7.79, -4.0, 8.2], [-1.95, -6.45, 8.47], [-2.02, -0.92, 8.5], [-1.96, -3.07, 9.01], [-7.78, -4.31, 10.4], [-7.77, -6.6, 10.8], [-7.74, -0.81, 11.03], [-1.95, -3.46, 11.35], [-1.95, -5.65, 11.82], [-7.77, -7.04, 13.18], [-1.94, -0.85, 13.72], [-7.77, -3.49, 13.88], [-1.94, -6.13, 14.05], [-1.94, -8.38, 14.59], [-1.94, -1.27, 15.99], [-1.94, -3.53, 16.53], [-7.77, -6.17, 16.69], [-7.77, -0.36, 16.86], [-7.77, -2.62, 17.4], [-1.94, -3.96, 18.8], [-1.94, -6.21, 19.34], [-1.94, -0.4, 19.51], [-7.77, -3.04, 19.67], [-7.77, -5.3, 20.21], [-1.94, -6.64, 21.62], [-7.77, -0.44, 22.15], [-1.94, -3.08, 22.32], [-7.77, -5.72, 22.49], [-7.77, -7.98, 23.02], [-7.8, -0.83, 24.45], [-7.78, -3.18, 25.15], [-1.94, -5.93, 24.99], [-7.84, -8.38, 25.23], [-1.93, -2.02, 25.93], [-8.22, -3.86, 27.27], [-7.55, -5.84, 28.53], [-2.04, -8.23, 29.35], [-2.02, -2.69, 28.01], [-1.93, -4.22, 30.09], [-5.28, -8.06, 42.73], [-5.79, -6.48, 40.48], [-6.94, -7.72, 39.29], [-5.29, -8.02, 38.1], [-5.79, -6.44, 35.87], [-5.3, -8.02, 33.63], [-6.93, -7.73, 32.44], [-5.78, -6.46, 31.2], [-4.64, -5.25, 42.73], [-5.14, -3.66, 40.48], [-6.3, -4.9, 39.29], [-4.64, -5.21, 38.1], [-5.15, -3.63, 35.87], [-4.64, -5.22, 33.64], [-6.29, -4.91, 32.43], [-5.14, -3.71, 31.29], [-2.48, -7.13, 42.73], [-2.99, -5.54, 40.48], [-4.14, -6.78, 39.29], [-2.48, -7.08, 38.1], [-2.99, -5.5, 35.87], [-2.49, -7.06, 33.64], [-4.14, -6.79, 32.44], [-2.98, -5.5, 31.24], [-3.99, -2.43, 42.73], [-4.5, -0.85, 40.48], [-5.65, -2.09, 39.29], [-3.99, -2.39, 38.1], [-4.5, -0.81, 35.87], [-4.0, -2.41, 33.65], [-5.68, -2.1, 32.51], [-4.52, -0.93, 31.28], [-1.83, -4.31, 42.73], [-2.34, -2.72, 40.48], [-3.49, -3.96, 39.29], [-1.84, -4.27, 38.1], [-2.34, -2.69, 35.87], [-1.82, -4.28, 33.65], [-3.47, -3.99, 32.48], [-2.32, -2.75, 31.33], [-7.44, -6.19, 42.73], [-7.95, -4.6, 40.48], [-9.1, -5.84, 39.29], [-7.45, -6.14, 38.1], [-7.95, -4.56, 35.87], [-7.43, -6.14, 33.62], [-9.07, -5.83, 32.45], [-7.97, -4.58, 31.17], [-1.18, -1.5, 42.73], [-3.63, -8.35, 40.48], [-2.84, -1.15, 39.29], [-1.19, -1.45, 38.1], [-3.64, -8.32, 35.87], [-1.19, -1.45, 33.65], [-2.86, -1.15, 32.49], [-3.66, -8.39, 31.27], [-6.8, -3.37, 42.73], [-7.3, -1.79, 40.48], [-8.45, -3.03, 39.29], [-6.8, -3.33, 38.1], [-7.3, -1.75, 35.87], [-6.81, -3.34, 33.63], [-8.45, -3.03, 32.45], [-7.33, -1.72, 31.29], [-6.15, -0.56, 42.73], [-8.6, -7.41, 40.48], [-7.81, -0.21, 39.29], [-6.15, -0.51, 38.1], [-8.6, -7.38, 35.87], [-6.15, -0.51, 33.65], [-0.05, -0.19, 32.51], [-8.59, -7.41, 31.31]], "relaxed_positions_A": [[-3.91, -1.76, 7.67], [-3.91, -4.0, 8.2], [-5.84, -6.45, 8.47], [-5.91, -0.92, 8.5], [-5.85, -3.07, 9.01], [-3.89, -4.31, 10.4], [-3.89, -6.6, 10.8], [-3.86, -0.81, 11.03], [-5.84, -3.46, 11.35], [-5.83, -5.65, 11.82], [-3.88, -7.04, 13.18], [-5.83, -0.85, 13.72], [-3.88, -3.49, 13.88], [-5.83, -6.13, 14.05], [-5.83, -8.38, 14.59], [-5.83, -1.27, 15.99], [-5.83, -3.53, 16.53], [-3.88, -6.17, 16.69], [-3.88, -0.36, 16.86], [-3.88, -2.62, 17.4], [-5.83, -3.96, 18.8], [-5.83, -6.21, 19.34], [-5.83, -0.4, 19.51], [-3.88, -3.04, 19.67], [-3.88, -5.3, 20.21], [-5.83, -6.64, 21.62], [-3.88, -0.44, 22.15], [-5.83, -3.08, 22.32], [-3.88, -5.72, 22.49], [-3.88, -7.98, 23.02], [-3.89, -0.78, 24.44], [-4.0, -3.03, 24.99], [-5.78, -5.72, 25.11], [-3.83, -8.24, 25.2], [-5.88, -2.17, 25.72], [-3.69, -3.69, 27.2], [-4.58, -5.62, 27.72], [-5.48, -8.24, 29.33], [-6.2, -2.66, 28.93], [-4.55, -5.2, 30.15], [-7.8, -1.76, 7.67], [-7.79, -4.0, 8.2], [-1.95, -6.45, 8.47], [-2.02, -0.92, 8.5], [-1.96, -3.07, 9.01], [-7.78, -4.31, 10.4], [-7.77, -6.6, 10.8], [-7.74, -0.81, 11.03], [-1.95, -3.46, 11.35], [-1.95, -5.65, 11.82], [-7.77, -7.04, 13.18], [-1.94, -0.85, 13.72], [-7.77, -3.49, 13.88], [-1.94, -6.13, 14.05], [-1.94, -8.38, 14.59], [-1.94, -1.27, 15.99], [-1.94, -3.53, 16.53], [-7.77, -6.17, 16.69], [-7.77, -0.36, 16.86], [-7.77, -2.62, 17.4], [-1.94, -3.96, 18.8], [-1.94, -6.21, 19.34], [-1.94, -0.4, 19.51], [-7.77, -3.04, 19.67], [-7.77, -5.3, 20.21], [-1.94, -6.64, 21.62], [-7.77, -0.44, 22.15], [-1.94, -3.08, 22.32], [-7.77, -5.72, 22.49], [-7.77, -7.98, 23.02], [-7.8, -0.82, 24.45], [-7.8, -3.16, 25.13], [-1.94, -5.93, 24.97], [-7.83, -8.36, 25.23], [-1.95, -2.03, 25.91], [-8.22, -3.82, 27.24], [-7.55, -5.79, 28.49], [-1.96, -8.32, 29.31], [-2.01, -2.65, 28.02], [-1.93, -4.22, 30.11], [-5.28, -8.04, 42.78], [-5.78, -6.45, 40.53], [-6.94, -7.69, 39.34], [-5.28, -8.0, 38.15], [-5.79, -6.42, 35.92], [-5.29, -8.01, 33.64], [-6.93, -7.73, 32.43], [-5.76, -6.44, 31.23], [-4.63, -5.23, 42.78], [-5.14, -3.64, 40.53], [-6.29, -4.88, 39.34], [-4.64, -5.18, 38.15], [-5.14, -3.6, 35.92], [-4.64, -5.22, 33.66], [-6.29, -4.89, 32.44], [-5.1, -3.68, 31.34], [-2.47, -7.1, 42.78], [-2.98, -5.52, 40.53], [-4.13, -6.76, 39.34], [-2.48, -7.06, 38.15], [-2.98, -5.48, 35.92], [-2.49, -7.06, 33.66], [-4.14, -6.79, 32.44], [-2.98, -5.48, 31.26], [-3.98, -2.41, 42.78], [-4.49, -0.82, 40.53], [-5.64, -2.07, 39.34], [-3.99, -2.37, 38.15], [-4.49, -0.79, 35.92], [-3.99, -2.39, 33.69], [-5.67, -2.09, 32.52], [-4.5, -0.92, 31.32], [-1.83, -4.29, 42.78], [-2.33, -2.7, 40.53], [-3.48, -3.94, 39.34], [-1.83, -4.25, 38.15], [-2.33, -2.67, 35.92], [-1.8, -4.27, 33.66], [-3.46, -3.97, 32.51], [-2.32, -2.75, 31.33], [-7.44, -6.17, 42.78], [-7.94, -4.58, 40.53], [-9.1, -5.82, 39.34], [-7.44, -6.12, 38.15], [-7.95, -4.54, 35.92], [-7.43, -6.14, 33.63], [-9.07, -5.83, 32.46], [-7.97, -4.57, 31.19], [-1.18, -1.47, 42.78], [-3.63, -8.33, 40.53], [-2.84, -1.13, 39.34], [-1.18, -1.43, 38.15], [-3.63, -8.29, 35.92], [-1.19, -1.43, 33.67], [-2.86, -1.14, 32.49], [-3.63, -8.38, 31.28], [-6.79, -3.35, 42.78], [-7.3, -1.76, 40.53], [-8.45, -3.0, 39.34], [-6.79, -3.31, 38.15], [-7.3, -1.73, 35.92], [-6.8, -3.33, 33.66], [-8.45, -3.01, 32.47], [-7.31, -1.72, 31.32], [-6.14, -0.54, 42.78], [-8.59, -7.39, 40.53], [-7.8, -0.19, 39.34], [-6.15, -0.49, 38.15], [-8.59, -7.36, 35.92], [-6.14, -0.5, 33.68], [-0.03, -0.18, 32.52], [-8.59, -7.41, 31.3]], "largest_force_eV_per_A": 0.052}, "notes_on_the_results": {"warnings": ["The Fermi level has reached r²SCAN's own conduction band, whose carriers hold it back, so the barriers are less sure. The edges are read just behind the relaxed atoms.", "The joined cell has rearranged, moving an atom of O in Bi₂O₂Se by 2.0 Å, and another search could end elsewhere.", "The crystals have begun to react or mix, and the values include that. These atoms have lost at least half of their shortest bonds to their own crystal, and are bonded to the other: 2 Bi of Bi₂O₂Se (from O to Ti) and 2 O of Bi₂O₂Se (from Bi to Ti).", "The comparison with measurements had no search of the whole zone, and took every spin–orbit shift from r²SCAN, so it doesn't test how the edges of Bi₂O₂Se are found here."], "why_null": "Values of electron_barrier_eV, hole_barrier_eV and interface_dipole_eV that aren't known to be sound are left out."}, "run_times": ["structure search with the learned potential PET-MAD and D3 (152 atoms): 245 s on 16 vCPUs (AMD EPYC).", "r²SCAN+rVV10 potentials and edges of a bulk crystal in our DFT code (5 atoms): 5 s on 16 vCPUs (AMD EPYC).", "HSE06 band edges of a bulk crystal in our DFT code (5 atoms): 6 s on 16 vCPUs (AMD EPYC).", "r²SCAN+rVV10 relaxation of a slab in our DFT code, 3 runs (72 to 152 atoms): 45 to 275 s each on 16 vCPUs (AMD EPYC).", "r²SCAN+rVV10 single point of a slab in our DFT code, 3 runs (72 to 152 atoms): 15 to 339 s each on 16 vCPUs (AMD EPYC).", "HSE06 band edges of Bi₂O₂Se, at listed points and over the zone, in our DFT code (5 atoms): 14 s on 16 vCPUs (AMD EPYC).", "HSE06 band edges of Bi₂O₂Se over the zone, without and with spin–orbit coupling, each started from r²SCAN, in our DFT code (5 atoms): 34 s on 16 vCPUs (Intel Xeon)."]}